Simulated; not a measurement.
{"formula": "Fr2Hf(BO3)2", "space_group": "R-3m", "property": "effective masses", "method": {"name": "r²SCAN without spin–orbit coupling or phonons, as the bare bands' conductivity masses, averaged over each edge's carriers at 300 K", "program": "The DFT code and BoltzTraP2 26.3.1", "known_error": "In our tests against HSE06 with spin–orbit coupling, r²SCAN's mean masses were 8% off for the electrons of 12 semiconductors and 13% off for the holes of nine, which were mostly too light."}, "notes": ["A carrier's mass is the harmonic mean over directions.", "The distance to the next band is the least at one k-point, among the states within 0.1 eV of the edge.", "Values are capped at 50 mₑ. A heavier mass is only rough, and the interpolation's noise can make it far too light.", "The remaining notes are on the crystal's structure and ground state.", "Nearly all the compounds of Fr from which the hull is built are copies of like elements' compounds, so a missing competing phase is likelier than usual.", "The gap in r²SCAN is typically 20 to 30% too narrow, by our tests."], "values": {"electron_mass_mₑ": 0.48, "electron_masses_by_direction_mₑ": {"in the ab plane": 0.5, "along c": 0.45}, "electron_density_of_states_mass_mₑ": 0.47, "effective_density_of_conduction_states_at_300_K_per_cm3": 8.1e+18, "conduction_bottom_at": "Γ", "distance_to_the_next_conduction_band_eV": 1.4, "hole_mass_mₑ": 2.0, "hole_masses_by_direction_mₑ": {"in the ab plane": 1.3, "along c": "over 50"}, "hole_density_of_states_mass_mₑ": 3.5, "effective_density_of_valence_states_at_300_K_per_cm3": 1.7e+20, "valence_top_at": "Γ", "distance_to_the_next_valence_band_eV": 0.36}, "structure": {"cell": {"a": 5.328, "c": 24.575}, "sites": [["Fr", "6c", 0, 0, 0.2247], ["Hf", "3a", 0, 0, 0], ["B", "6c", 0, 0, 0.3806], ["O", "18h", 0.1492, 0.8508, 0.6178]], "relaxed_in": "r²SCAN", "starting_structure": "a guess, made by putting other elements into another crystal's structure, with its cell estimated from like compounds, by learned potentials and a fit to DFT's volumes"}, "ground_state": {"method": "r²SCAN", "program": "dft", "energy_above_hull_meV_per_atom": 0, "magnetic_order": "none"}, "notes_on_the_results": {"notes": ["Holes, whose edge lies at Γ: 1.31 mₑ in the ab plane and over 100000 along c, with a harmonic mean of 1.97. Their density-of-states mass, with all bands and valleys, is 3.54 mₑ. At the edge's own wavevector, the next band lies 0.36 eV lower. Among the states within 0.1 eV of the edge, that vertical distance is no smaller."]}, "run_times": {"this_property": ["r²SCAN single point with band energies, 5 runs (11 atoms, 49 k-points): from 9 s (bands at 1 k-point) to 31 s (bands at 94 k-points) on 4 vCPUs (Intel Xeon), summing to 98 s.", "r²SCAN single point with band energies, 2 runs (11 atoms, 49 k-points, bands at 320 k-points): 20 to 25 s each on 16 vCPUs (Intel Xeon).", "BoltzTraP2, band interpolation and Boltzmann transport (11 atoms, 3 bands, 194 irreducible k-points): 6 s on 4 vCPUs (AMD EPYC).", "Together these used 19 vCPU-minutes."]}}